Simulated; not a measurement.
{"formula": "La5AgSi3", "space_group": "P-62m", "property": "magnetic ground state among collinear orders", "method": {"name": "r²SCAN", "program": "dft", "known_error": "On metals with no moment on V to Ni or in an f shell in our tests, it told rightly whether a magnet has a net moment or is an antiferromagnet in 4 of 7, gave moments to 7 of 18 that have no magnetic order, and made weak magnets' moments several times too large. Its competing phases and elements may have used any of our builds. Put on one zero, their energies agreed within 0.13 meV per atom in nine of ten, but about one magnetic run in fifty ended in another state."}, "notes": ["The moments are spins alone, and a site's is that within a sphere whose radius is about 0.4 of its atom's shortest bond.", "A label such as La3 counts that element's sites, in the structure's order.", "The polarisation is averaged over about 0.1 eV.", "r²SCAN can give a metal moments that are too large, or that the real one lacks, and can choose the wrong order."], "caution": "Some of these results are doubtful; see the notes after them.", "values": {"magnetic_order": "ferromagnetic", "kind_of_order_is_decided_in_this_method": true, "net_moment_μB_per_formula_unit": 1.76, "magnetisation_T": 0.081, "site_moments_μB": {"La3": 0.26, "La1": 0.12, "La2": 0.08, "Si1": -0.06}, "spin_polarisation_at_fermi_level_percent": 26, "list_of_orders_from_another_structure_or_filling": [{"order": "parallel spins", "energy_meV_per_magnetic_atom": 0}, {"order": "spins opposed in none of the La–La pairs at 3.38 Å and 1/3 at 5.36 Å", "energy_meV_per_magnetic_atom": 13.8}, {"order": "spins opposed in half of the La–La pairs at 3.38 Å and none at 5.36 Å", "energy_meV_per_magnetic_atom": 23}, {"order": "spins opposed in half of the La–La pairs at 3.38 Å and 1/3 at 5.36 Å", "energy_meV_per_magnetic_atom": 30}]}, "structure": {"cell": {"a": 9.279, "c": 6.756}, "sites": [["La", "3f", 0.2697, 0, 0], ["La", "3g", 0.7016, 0, 0.5], ["La", "4h", "1/3", "2/3", 0.2329], ["Ag", "2e", 0, 0, 0.2892], ["Si", "3f", 0.6174, 0, 0], ["Si", "3g", 0.3656, 0, 0.5]], "relaxed_in": "r²SCAN", "starting_structure": "a guess, made by putting other elements into another crystal's structure, and relaxing or resizing it with learned potentials"}, "ground_state": {"method": "r²SCAN", "program": "dft", "energy_above_hull_meV_per_atom": 91}, "notes_on_the_results": {"notes": ["By their coarse meshes of k-points, the list's energies can be several meV off.", "The runs in the list of orders had another structure, spin state or filling of the orbitals than the ground state, so their energies don't measure the coupling of its spins.", "The crystal's relaxation began in space group P6_3/mcm with 18 atoms in the primitive cell, and didn't keep that symmetry.", "This is the lowest state found from 13 collinear starts. The list's distances and energies, per magnetic atom, are from rougher runs with fewer k-points, on the structure to which parallel spins first relaxed. With the two compared states relaxed and with the full k-points, the best other state (spins opposed in half of the pairs at 3.38 Å and none at 5.36 Å) lies 15.2 meV per magnetic atom higher. Most of the moment lies outside the spheres of the atoms that count as magnetic, so these energies aren't couplings between those atoms' spins. The list leaves out further states, from +31 up. The atoms that count as magnetic here are 2/5 of the La.", "Parallel spins gain 33 meV per magnetic atom by a distortion that changes the crystal's symmetry, to which an opposed order led, and the comparison allows for that."]}}